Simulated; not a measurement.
{"title": "Ordered monolayers of R–NH₂ (R = dodecyl) on bare Pt(111)", "method": "Plane-wave PAW DFT in VASP 6.6.1, at 0 K with no vibrations. rev-vdW-DF2 relaxed the structures, and r²SCAN+rVV10, optB88-vdW and BEEF-vdW are single points on those. The three vdW-DFs use VASP's recommended PAW datasets at 500 eV, and r²SCAN+rVV10 harder ones at 600 eV. The single points have real-space projectors, a dipole correction and on a metal a finer mesh of k-points than the relaxations. Smearing is Gaussian, of 0.15 eV on a metal and otherwise 0.03, and energies are extrapolated to none. At each density, rigid molecules with extended chains were packed from random starts, the learned potential PET-MAD-S with D3 relaxed and varied the best of those, and DFT relaxed the lowest few. The free molecule is the lowest of up to four conformers, with its chain extended.", "known_errors": "This kind of calculation missed our marks against measured monolayers, each of which was compared at its measured density, or else at the one with the lowest energy per molecule. For 33 layers the change of work function was off by 0.5 to 0.6 eV (69 to 87%, by the functional), mostly too negative, which is about as poor as guessing one value. Only 8 of those were measured from a clean face, and there rev-vdW-DF2 was off by 0.4 eV (56%). The tilts of 22 were off by 23° (109%), mostly too large. The thicknesses of 13 were off by 18%, and the densities of 18 by 19%, both mostly too small. The energies are unchecked. A second, harder search of 55 random layers found a packing over 0.1 eV lower for 3 of them, by up to 0.3 eV (16%). It moved their changes of work function, which depend strongly on the packing, by about 0.14 eV (12%) on average, and by up to 1.6 eV. Finer k-points moved 16 layers' energies by at most 0.02 eV (0.3% on average). The layer is a perfect crystal with at most three molecules in its cell, on a flat face. So small a cell can space the heads unevenly, which overstates a layer's crowding. A real layer has disordered chains, domains and pinholes, and may rebuild the face, as thiolates do on Cu, Ag and Au by binding adatoms. The search started from the stated form of the head, with acidic protons free to move, so another form may be lower. No barrier to forming the layer, or to its falling apart, was calculated. The energies leave out the entropy that a gas loses on binding, and any solvent, so they don't by themselves say which density forms. ", "face": {"name": "bare Pt(111)", "made": "The slab was cut from the bulk crystal, with 4 atomic layers. The lowest 2 are held at the bulk's places. It keeps the lattice constants of r²SCAN+rVV10, and was relaxed again in each layer's own cell."}, "molecule": {"formula": "C₁₂H₂₇N", "smiles": "NCCCCCCCCCCCC", "R": "dodecyl"}, "equation": "R–NH₂ → RNH₂*", "notation": "* marks what is on the face, and a negative energy is downhill from the clean face and the gas. A tilt is from the face's normal, and the thickness runs from the clean face's highest atom to each molecule's highest, both other than H, and is averaged over the cell's molecules. The change of work function is that of the vacuum level over the face, against that under the slab.", "layers": [{"molecules_per_nm²": 5.0, "area_per_molecule_Å²": 20.0, "molecules_in_the_cell": 1, "k_points": "10×10", "energy_of_the_equation_per_molecule_eV": {"rev-vdW-DF2": -1.83, "r²SCAN+rVV10": -2.0, "optB88-vdW": -2.22, "BEEF-vdW": -1.09}, "energy_per_area_in_rev-vdW-DF2_eV_per_nm²": -9.1, "change_of_work_function_eV": {"rev-vdW-DF2": -3.69, "r²SCAN+rVV10": -3.74, "optB88-vdW": -3.67, "BEEF-vdW": -3.59}, "work_function_of_the_clean_slab_eV": {"rev-vdW-DF2": 5.98, "r²SCAN+rVV10": 5.84, "optB88-vdW": 5.99, "BEEF-vdW": 5.92}, "tilt_of_each_tail_degrees": [33], "thickness_Å": 15.2, "gauche_bonds_within_the_cell's_tails": 0, "each_molecule's_bonds_to_the_face_Å": ["N–Pt 2.16"], "packings_relaxed_with_the_potential": 60, "DFT's_other_packings_above_it_eV_per_molecule": [0.0, 0.0]}, {"molecules_per_nm²": 4.28, "area_per_molecule_Å²": 23.4, "molecules_in_the_cell": 2, "k_points": "4×9", "energy_of_the_equation_per_molecule_eV": {"rev-vdW-DF2": -1.92, "r²SCAN+rVV10": -2.08, "optB88-vdW": -2.3, "BEEF-vdW": -1.23}, "energy_per_area_in_rev-vdW-DF2_eV_per_nm²": -8.2, "change_of_work_function_eV": {"rev-vdW-DF2": -3.43, "r²SCAN+rVV10": -3.47, "optB88-vdW": -3.42, "BEEF-vdW": -3.35}, "work_function_of_the_clean_slab_eV": {"rev-vdW-DF2": 5.99, "r²SCAN+rVV10": 5.84, "optB88-vdW": 6.0, "BEEF-vdW": 5.92}, "tilt_of_each_tail_degrees": [43, 40], "thickness_Å": 13.4, "gauche_bonds_within_the_cell's_tails": 0, "each_molecule's_bonds_to_the_face_Å": ["N–Pt 2.14", "N–Pt 2.19"], "packings_relaxed_with_the_potential": 80, "DFT's_other_packings_above_it_eV_per_molecule": [0.0, 0.05]}, {"molecules_per_nm²": 3.75, "area_per_molecule_Å²": 26.7, "molecules_in_the_cell": 1, "k_points": "8×9", "energy_of_the_equation_per_molecule_eV": {"rev-vdW-DF2": -2.07, "r²SCAN+rVV10": -2.24, "optB88-vdW": -2.44, "BEEF-vdW": -1.42}, "energy_per_area_in_rev-vdW-DF2_eV_per_nm²": -7.7, "change_of_work_function_eV": {"rev-vdW-DF2": -3.16, "r²SCAN+rVV10": -3.2, "optB88-vdW": -3.15, "BEEF-vdW": -3.09}, "work_function_of_the_clean_slab_eV": {"rev-vdW-DF2": 5.99, "r²SCAN+rVV10": 5.84, "optB88-vdW": 6.0, "BEEF-vdW": 5.92}, "tilt_of_each_tail_degrees": [49], "thickness_Å": 12.1, "gauche_bonds_within_the_cell's_tails": 0, "each_molecule's_bonds_to_the_face_Å": ["N–Pt 2.15"], "packings_relaxed_with_the_potential": 74, "DFT's_other_packings_above_it_eV_per_molecule": [0.01, 0.01]}], "between_the_densities": {"molecules_per_nm²_with_the_lowest_energy_per_molecule": {"rev-vdW-DF2": 3.75, "r²SCAN+rVV10": 3.75, "optB88-vdW": 3.75, "BEEF-vdW": 3.75}, "one_density_is_within_0.05_eV_of_the_lowest_in_every_method": true, "energy_of_each_added_molecule_eV": {"from 3.75 to 4.28 per nm²": {"rev-vdW-DF2": -0.9, "r²SCAN+rVV10": -1.0, "optB88-vdW": -1.3, "BEEF-vdW": 0.2}, "from 4.28 to 5.00 per nm²": {"rev-vdW-DF2": -1.3, "r²SCAN+rVV10": -1.5, "optB88-vdW": -1.8, "BEEF-vdW": -0.2}}, "note": "An added molecule's energy is a small difference between two layers, which magnifies their errors several times."}, "structure_of_one_layer": {"molecules_per_nm²": 5.0, "cell_Å": [[-4.163, 2.404, 0.0], [0.0, -4.807, 0.0], [0.0, 0.0, 42.0]], "atoms_Å": ["Pt -1.39 -0.80 1.00 held", "Pt 0.00 -1.60 3.27 held", "Pt -2.79 -0.02 5.54", "Pt -1.43 -0.89 7.85", "Pt -2.78 1.60 1.00 held", "Pt -1.39 0.80 3.27 held", "Pt -4.18 2.40 5.57", "Pt -2.80 -3.29 7.85", "Pt 0.00 -3.21 1.00 held", "Pt -2.78 -1.60 3.27 held", "Pt -1.39 -2.43 5.55", "Pt -4.20 -0.91 7.90", "N -4.14 -0.62 10.05", "C -4.10 -1.77 10.96", "C -3.77 -1.40 12.40", "C -4.80 -0.49 13.08", "C -4.37 -0.09 14.49", "C -5.35 0.84 15.21", "C -4.88 1.24 16.60", "C -5.83 2.17 17.34", "C -5.34 2.57 18.73", "C -6.30 3.49 19.47", "C -5.83 3.88 20.87", "C -6.81 4.79 21.61", "C -6.36 5.15 23.02", "H -3.29 -0.04 10.11", "H -4.95 -0.00 10.20", "H -5.08 -2.29 10.87", "H -3.35 -2.47 10.54", "H -3.65 -2.32 12.99", "H -2.78 -0.90 12.42", "H -4.95 0.42 12.48", "H -5.78 -1.01 13.11", "H -4.22 -1.00 15.11", "H -3.38 0.40 14.45", "H -6.34 0.34 15.29", "H -5.52 1.74 14.59", "H -3.89 1.73 16.52", "H -4.71 0.34 17.21", "H -6.00 3.09 16.73", "H -6.82 1.68 17.42", "H -4.35 3.07 18.64", "H -5.17 1.66 19.33", "H -6.47 4.41 18.87", "H -7.29 3.00 19.54", "H -4.85 4.38 20.81", "H -5.67 2.96 21.47", "H -6.97 5.71 21.02", "H -7.80 4.29 21.65", "H -5.39 5.67 23.01", "H -7.09 5.81 23.52", "H -6.24 4.25 23.64"]}, "run_times": ["rev-vdW-DF2 relaxation of a molecule in VASP, with the learned potential PET-MAD-S choosing the steps, 2 runs (40 atoms): 335 to 375 s each on 32 vCPUs (AMD EPYC).", "single points of a molecule in VASP, in rev-vdW-DF2, optB88-vdW, BEEF-vdW (40 atoms): 439 s on 32 vCPUs (AMD EPYC).", "single points of a molecule in VASP, in r²SCAN+rVV10 (40 atoms): 391 s on 32 vCPUs (AMD EPYC).", "search over packings with the learned potential PET-MAD-S and D3, 2 runs (52 to 56 atoms): 181 s each on 16 vCPUs (Intel Xeon).", "rev-vdW-DF2 relaxation in VASP, with the learned potential PET-MAD-S choosing the steps, 9 runs (52 to 108 atoms): 570 to 3,875 s each on 32 vCPUs (AMD EPYC, Intel Xeon).", "rev-vdW-DF2 relaxation in VASP, with the learned potential PET-MAD-S choosing the steps, 7 runs (12 to 28 atoms): 583 to 1,778 s each on 16 vCPUs (AMD EPYC).", "single points in VASP, in rev-vdW-DF2, optB88-vdW, BEEF-vdW, 4 runs (52 to 108 atoms): 1,825 to 2,421 s each on 32 vCPUs (AMD EPYC, Intel Xeon).", "single points in VASP, in r²SCAN+rVV10, 6 runs (12 to 108 atoms): 1,917 to 8,240 s each on 32 vCPUs (AMD EPYC, Intel Xeon).", "single points in VASP, in rev-vdW-DF2, with spin, 3 runs (52 to 108 atoms): 452 to 1,787 s each on 32 vCPUs (AMD EPYC, Intel Xeon).", "single points in VASP, in rev-vdW-DF2, optB88-vdW, BEEF-vdW, 4 runs (12 to 28 atoms): 1,531 to 2,132 s each on 16 vCPUs (AMD EPYC).", "search over packings with the learned potential PET-MAD-S and D3 (108 atoms): 374 s on 32 vCPUs (Intel Xeon)."]}